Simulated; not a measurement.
{"material": "amorphous Si₇₉Al₁₂Ti₉ oxynitride with 37% N", "family": "silicate, aluminate and oxynitride glasses", "design": {"Al": 12, "Mg": 0, "Sr": 0, "La": 0, "Y": 0, "Sc": 0, "Ta": 0, "Ti": 9, "nitrogen": 37}, "nominal_atomic_percent": {"Si": 29.96, "Al": 4.55, "Ti": 3.41, "O": 39.11, "N": 22.97}, "method": "One small cell of this glass, which a learned potential quenched from the melt. r²SCAN in the DFT code relaxed the atoms without spin, in a cell whose volume the potential had set, and HSE06 was run on the result. A gap lies between a cell's highest filled and lowest empty levels at Γ, so tail and defect states count. The formation energy is from the elements' crystals and O₂ and N₂ molecules, with no correction. The quench is many orders of magnitude faster than any real melt's, and the glass has no hydrogen or pores, so a deposited film may be denser or lighter. This composition may crystallise, unmix or lose nitrogen when it is really melted.", "check_against_measurements": "None of these values has been checked against measurements.", "atoms_in_the_cell": {"Al": 4, "N": 18, "O": 31, "Si": 23, "Ti": 3}, "shows_crystalline_order": false, "formation_energy_ev_per_atom": -2.188, "r2scan_gap_ev": 1.437, "hse06_gap_ev": 2.515, "relaxation": {"converged": true, "steps": 6, "energy_change_ev": -0.127, "largest_force_left_ev_per_angstrom": 0.045}, "structure_from_the_learned_potential": {"cubic_cell_side_angstrom": 10.009, "positions_angstrom": {"Al": [[6.799, 3.071, 1.579], [5.522, 0.985, 6.933], [1.284, 1.407, 4.256], [0.013, 2.406, 1.251]], "N": [[5.455, 9.225, 7.531], [7.233, 4.501, 0.371], [0.292, 8.223, 6.549], [0.251, 4.29, 0.322], [1.726, 9.372, 1.01], [8.275, 2.011, 0.862], [6.577, 2.303, 7.688], [0.475, 6.986, 1.214], [1.061, 9.507, 3.828], [3.769, 0.352, 2.778], [1.902, 6.749, 4.911], [9.264, 7.726, 4.007], [9.083, 0.72, 7.524], [2.388, 5.125, 2.347], [4.723, 3.038, 1.612], [1.289, 5.781, 7.812], [8.888, 9.343, 1.6], [5.769, 1.076, 5.035]], "O": [[6.122, 0.744, 1.55], [5.824, 4.503, 5.922], [9.057, 3.175, 8.235], [8.605, 5.658, 8.523], [1.743, 3.237, 7.974], [3.502, 7.241, 7.044], [5.697, 7.216, 5.698], [9.939, 8.765, 9.14], [1.01, 1.978, 5.978], [9.589, 5.167, 2.972], [4.289, 2.508, 7.06], [7.108, 2.794, 3.288], [7.175, 9.584, 9.584], [9.178, 5.621, 5.603], [0.719, 2.153, 2.815], [2.877, 4.409, 9.879], [5.345, 4.719, 8.447], [8.274, 0.391, 3.997], [3.052, 1.732, 4.765], [6.202, 7.076, 9.274], [3.742, 0.932, 0.178], [4.841, 5.599, 0.939], [4.423, 5.757, 3.982], [7.964, 8.133, 7.594], [2.984, 4.696, 6.057], [3.084, 7.77, 2.813], [1.044, 1.692, 9.976], [8.172, 2.384, 5.627], [7.131, 5.849, 3.99], [3.894, 9.269, 5.331], [2.047, 0.355, 8.247]], "Si": [[0.729, 8.033, 4.916], [0.687, 5.472, 1.75], [1.54, 4.532, 9.013], [4.63, 8.238, 6.406], [8.749, 6.071, 4.064], [2.939, 6.302, 3.518], [0.203, 8.493, 0.714], [8.664, 4.329, 9.47], [5.964, 5.514, 9.766], [4.262, 0.598, 4.425], [5.576, 3.624, 7.295], [4.562, 1.338, 1.539], [3.718, 4.447, 1.286], [9.189, 9.27, 3.275], [8.166, 2.153, 7.241], [7.657, 0.436, 0.879], [2.398, 6.174, 6.507], [5.775, 5.795, 4.895], [2.216, 0.512, 9.881], [7.281, 1.686, 4.422], [6.625, 8.471, 8.542], [2.439, 9.224, 2.555], [9.331, 9.07, 7.661]], "Ti": [[2.66, 2.967, 6.268], [0.733, 1.595, 7.933], [9.564, 6.408, 7.186]]}}, "structure_relaxed_by_dft": {"cubic_cell_side_angstrom": 10.009, "positions_angstrom": {"Al": [[6.795, 3.073, 1.574], [5.54, 0.983, 6.924], [1.3, 1.39, 4.246], [0.009, 2.379, 1.254]], "N": [[5.444, 9.224, 7.535], [7.224, 4.516, 0.377], [0.265, 8.216, 6.544], [0.252, 4.279, 0.328], [1.719, 9.361, 1.015], [8.264, 2.026, 0.86], [6.576, 2.302, 7.704], [0.441, 6.957, 1.166], [1.058, 9.497, 3.828], [3.766, 0.344, 2.782], [1.884, 6.738, 4.919], [9.262, 7.724, 3.981], [9.094, 0.739, 7.555], [2.383, 5.119, 2.336], [4.727, 3.032, 1.611], [1.298, 5.784, 7.824], [8.901, 9.37, 1.589], [5.789, 1.085, 5.031]], "O": [[6.121, 0.758, 1.548], [5.834, 4.498, 5.912], [9.053, 3.195, 8.225], [8.636, 5.681, 8.552], [1.733, 3.249, 7.955], [3.503, 7.237, 7.036], [5.702, 7.212, 5.698], [9.93, 8.742, 9.134], [1.043, 1.948, 5.981], [9.602, 5.165, 2.991], [4.299, 2.512, 7.061], [7.121, 2.805, 3.284], [7.178, 9.614, 9.572], [9.146, 5.647, 5.613], [0.742, 2.132, 2.805], [2.884, 4.36, 9.874], [5.353, 4.736, 8.44], [8.285, 0.401, 3.997], [3.076, 1.751, 4.77], [6.211, 7.083, 9.279], [3.729, 0.948, 0.17], [4.822, 5.601, 0.925], [4.408, 5.758, 3.993], [7.954, 8.15, 7.6], [2.975, 4.694, 6.066], [3.059, 7.752, 2.83], [1.027, 1.668, 9.954], [8.187, 2.382, 5.639], [7.12, 5.841, 3.97], [3.903, 9.279, 5.339], [2.04, 0.334, 8.248]], "Si": [[0.709, 8.036, 4.911], [0.676, 5.475, 1.743], [1.54, 4.526, 9.026], [4.636, 8.234, 6.399], [8.742, 6.071, 4.061], [2.92, 6.283, 3.524], [0.187, 8.478, 0.708], [8.661, 4.343, 9.489], [5.964, 5.527, 9.77], [4.281, 0.604, 4.42], [5.592, 3.641, 7.292], [4.559, 1.327, 1.538], [3.717, 4.436, 1.291], [9.189, 9.28, 3.258], [8.17, 2.165, 7.251], [7.663, 0.452, 0.881], [2.384, 6.186, 6.515], [5.773, 5.795, 4.893], [2.209, 0.502, 9.893], [7.304, 1.705, 4.416], [6.622, 8.481, 8.561], [2.443, 9.21, 2.553], [9.326, 9.071, 7.665]], "Ti": [[2.687, 2.968, 6.289], [0.743, 1.581, 7.92], [9.568, 6.403, 7.199]]}}, "run_times": ["a learned potential's quench at 7 K/ps in LAMMPS, 4 melts to a run, 4 runs (401 to 403 atoms): 3,933 to 5,046 s each on 4 vCPUs (AMD EPYC).", "a learned potential's quench of 6 small cells in LAMMPS (79 atoms): 299 s on 4 vCPUs (AMD EPYC).", "r²SCAN relaxation, 6 runs (79 to 82 atoms): 17 to 127 s each on 16 vCPUs (AMD EPYC, Intel Xeon).", "r²SCAN single point, 6 runs (79 to 82 atoms): 6 to 14 s each on 16 vCPUs (AMD EPYC, Intel Xeon).", "HSE06 single point, 6 runs (79 to 82 atoms): 14 to 36 s each on 16 vCPUs (AMD EPYC, Intel Xeon)."]}